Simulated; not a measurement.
{"material": "Pmc2₁ AlGaN₂(010) [wurtzite (10-10)] on R-3 CaSnF₆(11-20)", "family": "junctions of semiconductors and insulators", "design": {"substrate": "CaSnF6", "film": "AlGaN2", "fit": 1}, "method": "One abrupt interface between two stoichiometric slabs in vacuum, at 0 K, with the film strained to the substrate. Indices are on the axes of each space group's standard setting. Each crystal was relaxed beforehand in r²SCAN+rVV10 in VASP. The learned potential PET-MAD ranked its faces and endings, and with D3 chose the arrangement, and but for magnetic metals and some other magnets set the film's thinning and inner displacements and each slab's far face, which DFT holds as they are. r²SCAN+rVV10 in our DFT code (PAW, 480 eV, dipole correction) relaxed up to 6 Å on each side of the interface, and the same atoms of each slab alone, for up to three pairs of endings. The values are those of the pair with the highest work of separation less the cost of its two cuts, which is the potential's less what the bare slabs gain in DFT. Band edges are those of the unstrained bulk crystals in HSE06, plus any spin–orbit shift from r²SCAN in VASP, lined up by the atoms' potentials in each slab's middle, and followed to the interface along any field there.", "check_against_measurements": {"summary": "The valence offsets were compared with published measurements on 103 pairs, whatever face was measured, and the conduction offsets on 40, many of them derived from measured gaps. They were 0.91 and 0.93 eV off (root mean square). Half of the valence offsets were within 0.38 eV, but 19 missed by over 1 eV, and the worst by 3.9 eV. Sorted afterwards, those with a face that is said to be made neutral by a partly filled plane, or with a warning of a field, did no better than predicting no change, and those with a gap of over 6 eV were about 1.2 eV off. The work and the dipole are unchecked. About a fifth of the library was added after this comparison: most of its magnets, ordered alloys and semimetals, every crystal of over 24 atoms, and those with Pr, Nd or a noble gas.", "properties": {"valence offset": {"bar": "missed, with a mean error in a change of 0.92 eV, against a bar of 0.35 and 1.76 for predicting no change", "least_change_taken_as_resolved": "0.95 eV"}, "conduction offset": {"bar": "missed, with a mean error in a change of 0.70 eV, against a bar of 0.35 and 1.42 for predicting no change", "least_change_taken_as_resolved": "0.95 eV"}}}, "known_limit": "Our DFT code often warns that a k-mesh, which is shifted off Γ, lacks the crystal's symmetry. For 107 bulk crystals with that warning, the HSE06 gaps were within 0.1 eV of VASP's. Its effect on the slabs is untested.", "warnings": ["Under this face, AlGaN₂'s ordered cell has planes with unlike shares of Ga and Al, where a random alloy's are alike. So its bare levels and the values belong to this ordering and ending, and needn't be the alloy's.", "AlGaN₂ is a small ordered cell, which stands for a crystal whose mixed atoms are usually disordered. Its gap and band edges may differ from a random one's by a few tenths of an eV.", "Nothing tests how far the two crystals would react in time, or whether this interface could be grown. Other faces, endings or oxygen contents can give very different values."], "caution": "Some of these results are doubtful; see the notes after them.", "substrate": {"formula": "CaSnF6", "space_group": "R-3", "lattice_lengths_A": [5.176, 5.176, 15.222], "face": "(11-20)", "cells_in_the_ending": 1, "outer_planes_before_relaxing": "F, F₂ at 0.8 Å, CaSn at 1.6 Å, F₃ at 2.5 Å (the cut goes through a plane of F₃, and leaves it partly filled, with F)", "on_the_relaxed_bare_face": "each element's outermost atom lies at a depth of 0.0 Å for F, 1.1 Å for Ca and 1.2 Å for Sn", "hse06_gap_eV": 7.97, "r2scan_rvv10_gap_without_spin_orbit_coupling_eV": 6.47, "spin_orbit_coupling_included": true, "bare_ionisation_energy_eV": 11.0, "bare_electron_affinity_eV": 3.02}, "film": {"formula": "AlGaN2", "space_group": "Pmc2_1", "lattice_lengths_A": [3.141, 5.435, 5.088], "face": "(010)", "cells_in_the_ending": 1, "outer_planes_before_relaxing": "GaN, AlN at 0.9 Å, AlN at 2.7 Å", "on_the_relaxed_bare_face": "each element's outermost atom lies at a depth of 0.0 Å for N, 0.2 Å for Ga and 0.8 Å for Al", "note": "The lattice lengths are the unstrained crystal's, and the bare levels the strained film's.", "hse06_gap_eV": 4.39, "r2scan_rvv10_gap_without_spin_orbit_coupling_eV": 3.55, "spin_orbit_coupling_included": true, "bare_ionisation_energy_eV": 6.86, "bare_electron_affinity_eV": 2.47}, "fit": "3 cells of AlGaN₂(010) on 1 of CaSnF₆(11-20), with [101] along [1-10-1], in 45.5 Å² and 152 atoms; the film is strained by −0.3% and −4.9% in the plane and +1.8% along its normal", "values": {"valence_offset_eV": 4.27, "conduction_offset_eV": 0.69, "work_of_separation_J_per_m2": 1.67, "shortest_distance_across_A": 1.84, "interface_dipole_eV": 0.14, "alignment": "staggered (type II), with the lower conduction edge in CaSnF₆ and the higher valence edge in AlGaN₂"}, "standard_errors": {}, "definitions": {"valence_offset_eV": "The film's valence edge less the substrate's.", "conduction_offset_eV": "The film's conduction edge less the substrate's.", "work_of_separation_J_per_m2": "The energy to part the interface into two relaxed slabs, with the film still strained.", "shortest_distance_across_A": "The shortest distance between an atom of the substrate and one of the film.", "interface_dipole_eV": "How far joining raises the film's levels against the substrate's, from where a common vacuum level puts them."}, "search": ["the learned potential PET-MAD, with D3's dispersion, relaxed 32 placings, and has a work of separation of 1.65 J/m² for this one", "CaSnF₆ ends, before relaxing and in one cell of its face, in F, F₂ at 0.8 Å, CaSn at 1.6 Å, F₃ at 2.5 Å (the cut goes through a plane of F₃, and leaves it partly filled, with F)", "AlGaN₂ ends, before relaxing and in one cell of its face, in GaN, AlN at 0.9 Å, AlN at 2.7 Å", "AlGaN₂'s indices are on its ordered cell's axes, and its (010) is the (10-10) face of its parent wurtzite"], "other_endings": [], "bonding": "shortest distance across 1.84 Å (Ga–F, the film's atom first); contacts within 1.17 times their covalent radii and 0.7 Å of both atoms' shortest: Ga–F 6.6 per nm² at 1.84–1.90 Å, N–Sn 4.4 per nm² at 2.18–2.33 Å, Al–Sn 2.2 per nm² at 2.83 Å", "structure": {"cell_A": [[5.889, 0.0, 0.0], [1.338, 7.725, 0.0], [0.0, 0.0, 53.76]], "symbols": "F F F Ca Sn F F F F F F Ca Sn F F F F F F Ca Sn F F F F F F Ca Sn F F F F F F Ca Sn F F F F F F Ca Sn F F F F F F Ca Sn F F F Ga N Al N N Al N Ga Ga N Al N N Al N Ga Ga N Al N N Al N Ga Ga N Al N N Al N Ga Ga N Al N N Al N Ga Ga N Al N N Al N Ga Ga N Al N N Al N Ga Ga N Al N N Al N Ga Ga N Al N N Al N Ga Ga N Al N N Al N Ga Ga N Al N N Al N Ga Ga N Al N N Al N Ga", "substrate_atoms": 56, "positions_from_the_learned_potential_A": [[5.75, 2.28, 7.33], [2.41, 3.15, 7.77], [6.74, 5.52, 7.76], [5.86, 0.17, 8.49], [0.74, 3.66, 8.54], [0.55, 1.98, 9.68], [4.88, 4.22, 9.26], [3.23, 7.22, 9.38], [1.68, 4.42, 10.13], [5.91, 7.12, 10.08], [3.31, 1.72, 10.25], [3.6, 3.78, 11.06], [4.26, 7.68, 11.03], [4.0, 5.88, 11.74], [1.27, 0.51, 11.93], [5.51, 3.27, 12.15], [3.99, 0.48, 12.59], [2.38, 3.27, 12.91], [6.86, 5.65, 12.92], [1.34, 7.73, 13.72], [0.67, 3.86, 13.72], [0.36, 2.08, 14.51], [4.85, 4.46, 14.52], [3.27, 7.14, 14.71], [1.68, 4.45, 15.31], [5.99, 7.13, 15.5], [3.25, 1.79, 15.51], [3.61, 3.86, 16.3], [4.28, 7.73, 16.3], [3.98, 5.94, 17.1], [1.24, 0.6, 17.1], [5.55, 3.27, 17.3], [3.95, 0.59, 17.9], [2.38, 3.27, 18.09], [6.86, 5.65, 18.1], [1.34, 7.73, 18.89], [0.67, 3.86, 18.89], [0.38, 2.05, 19.64], [4.93, 4.42, 19.89], [3.41, 7.16, 19.56], [1.76, 4.35, 20.49], [6.01, 7.01, 20.79], [3.4, 1.77, 20.66], [3.71, 3.77, 21.72], [4.17, 7.72, 21.26], [3.42, 6.02, 22.0], [1.09, 0.68, 21.83], [5.51, 2.7, 22.7], [3.65, 0.3, 23.0], [2.1, 3.4, 23.3], [5.87, 5.12, 23.31], [7.03, 7.01, 23.02], [6.32, 3.42, 24.39], [5.66, 0.96, 24.61], [4.22, 3.37, 24.66], [2.35, 5.96, 24.53], [3.91, 6.97, 46.18], [2.38, 6.06, 46.43], [2.64, 4.49, 45.58], [1.03, 3.54, 45.44], [3.21, 4.82, 43.75], [4.81, 5.76, 43.64], [6.11, 4.79, 42.75], [1.9, 5.78, 42.76], [4.07, 7.06, 40.92], [2.4, 6.07, 40.9], [2.64, 4.48, 39.97], [1.03, 3.54, 39.92], [3.21, 4.82, 38.22], [4.83, 5.77, 38.16], [6.1, 4.78, 37.23], [1.88, 5.77, 37.22], [4.07, 7.06, 35.38], [2.4, 6.07, 35.37], [2.64, 4.48, 34.44], [1.03, 3.54, 34.38], [3.21, 4.82, 32.69], [4.83, 5.77, 32.63], [6.1, 4.78, 31.7], [1.88, 5.77, 31.68], [4.08, 7.07, 29.8], [2.41, 6.08, 29.85], [2.67, 4.49, 28.95], [1.05, 3.54, 28.92], [3.24, 4.81, 27.18], [4.84, 5.78, 26.98], [6.16, 4.69, 26.15], [1.87, 5.74, 26.29], [5.42, 4.39, 46.18], [3.89, 3.49, 46.43], [4.16, 1.91, 45.58], [2.55, 0.97, 45.44], [4.72, 2.24, 43.75], [6.33, 3.19, 43.64], [1.73, 2.21, 42.75], [3.41, 3.2, 42.76], [5.59, 4.49, 40.92], [3.92, 3.5, 40.9], [4.16, 1.91, 39.97], [2.54, 0.96, 39.92], [4.73, 2.25, 38.22], [6.35, 3.19, 38.16], [1.73, 2.21, 37.23], [3.4, 3.2, 37.22], [5.59, 4.49, 35.38], [3.92, 3.5, 35.37], [4.16, 1.91, 34.44], [2.54, 0.96, 34.38], [4.73, 2.25, 32.69], [6.35, 3.19, 32.63], [1.73, 2.21, 31.7], [3.4, 3.2, 31.68], [5.59, 4.5, 29.86], [3.93, 3.49, 29.86], [4.13, 1.89, 28.94], [2.5, 0.97, 28.8], [4.73, 2.24, 27.21], [6.34, 3.18, 27.22], [1.64, 2.31, 26.09], [3.33, 3.14, 26.3], [1.05, 1.82, 46.18], [5.41, 0.91, 46.43], [7.02, 7.06, 45.58], [5.41, 6.12, 45.44], [1.69, 7.39, 43.75], [1.96, 0.61, 43.64], [4.59, 7.36, 42.75], [4.93, 0.63, 42.76], [1.22, 1.91, 40.92], [5.43, 0.92, 40.9], [7.02, 7.06, 39.97], [5.4, 6.11, 39.92], [1.7, 7.4, 38.22], [1.97, 0.62, 38.16], [4.58, 7.36, 37.23], [4.92, 0.62, 37.22], [1.22, 1.91, 35.38], [5.43, 0.92, 35.37], [7.02, 7.06, 34.44], [5.4, 6.11, 34.38], [1.7, 7.4, 32.69], [1.97, 0.62, 32.63], [4.58, 7.36, 31.7], [4.92, 0.62, 31.68], [1.21, 1.89, 29.86], [5.42, 0.91, 29.85], [7.02, 7.05, 28.92], [5.41, 6.08, 28.82], [1.7, 7.4, 27.16], [1.96, 0.62, 26.94], [4.6, 7.37, 26.17], [4.83, 0.57, 26.27]], "relaxed_positions_A": [[5.75, 2.28, 7.33], [2.41, 3.15, 7.77], [6.74, 5.52, 7.76], [5.86, 0.17, 8.49], [0.74, 3.66, 8.54], [0.55, 1.98, 9.68], [4.88, 4.22, 9.26], [3.23, 7.22, 9.38], [1.68, 4.42, 10.13], [5.91, 7.12, 10.08], [3.31, 1.72, 10.25], [3.6, 3.78, 11.06], [4.26, 7.68, 11.03], [4.0, 5.88, 11.74], [1.27, 0.51, 11.93], [5.51, 3.27, 12.15], [3.99, 0.48, 12.59], [2.38, 3.27, 12.91], [6.86, 5.65, 12.92], [1.34, 7.73, 13.72], [0.67, 3.86, 13.72], [0.36, 2.08, 14.51], [4.85, 4.46, 14.52], [3.27, 7.14, 14.71], [1.68, 4.45, 15.31], [5.99, 7.13, 15.5], [3.25, 1.79, 15.51], [3.61, 3.86, 16.3], [4.28, 7.73, 16.3], [3.98, 5.94, 17.1], [1.24, 0.6, 17.1], [5.55, 3.27, 17.3], [3.95, 0.59, 17.9], [2.38, 3.27, 18.09], [6.86, 5.65, 18.1], [1.34, 7.73, 18.89], [0.67, 3.86, 18.89], [0.37, 2.05, 19.6], [4.93, 4.41, 19.86], [3.41, 7.17, 19.52], [1.76, 4.36, 20.47], [5.96, 7.03, 20.76], [3.35, 1.8, 20.66], [3.75, 3.78, 21.77], [4.13, 7.73, 21.23], [3.41, 6.02, 21.95], [1.0, 0.62, 21.73], [5.53, 2.64, 22.66], [3.59, 0.32, 22.98], [2.08, 3.37, 23.24], [5.84, 5.07, 23.22], [6.96, 7.0, 23.0], [6.32, 3.38, 24.35], [5.64, 0.95, 24.56], [4.21, 3.37, 24.59], [2.32, 5.93, 24.46], [3.91, 6.95, 46.13], [2.38, 6.05, 46.38], [2.64, 4.47, 45.54], [1.03, 3.53, 45.4], [3.21, 4.8, 43.71], [4.82, 5.75, 43.6], [6.11, 4.78, 42.71], [1.9, 5.76, 42.71], [4.07, 7.05, 40.87], [2.4, 6.06, 40.86], [2.64, 4.47, 39.93], [1.03, 3.52, 39.87], [3.21, 4.81, 38.17], [4.83, 5.76, 38.11], [6.1, 4.77, 37.18], [1.88, 5.76, 37.17], [4.07, 7.05, 35.34], [2.4, 6.06, 35.33], [2.64, 4.47, 34.39], [1.03, 3.52, 34.34], [3.21, 4.81, 32.64], [4.83, 5.76, 32.58], [6.1, 4.77, 31.65], [1.88, 5.76, 31.64], [4.09, 7.06, 29.76], [2.41, 6.07, 29.8], [2.67, 4.48, 28.9], [1.05, 3.53, 28.87], [3.24, 4.8, 27.13], [4.84, 5.77, 26.93], [6.16, 4.69, 26.09], [1.87, 5.73, 26.24], [5.42, 4.38, 46.13], [3.89, 3.48, 46.38], [4.16, 1.9, 45.54], [2.55, 0.95, 45.4], [4.72, 2.23, 43.71], [6.33, 3.18, 43.6], [1.73, 2.2, 42.71], [3.41, 3.19, 42.71], [5.59, 4.47, 40.87], [3.92, 3.48, 40.86], [4.16, 1.9, 39.93], [2.54, 0.95, 39.87], [4.73, 2.24, 38.17], [6.35, 3.18, 38.11], [1.73, 2.2, 37.18], [3.4, 3.18, 37.17], [5.59, 4.47, 35.34], [3.92, 3.48, 35.33], [4.16, 1.9, 34.39], [2.54, 0.95, 34.34], [4.73, 2.24, 32.64], [6.35, 3.18, 32.58], [1.73, 2.2, 31.65], [3.4, 3.18, 31.64], [5.59, 4.49, 29.82], [3.93, 3.48, 29.81], [4.13, 1.88, 28.89], [2.51, 0.96, 28.75], [4.73, 2.23, 27.15], [6.34, 3.18, 27.17], [1.64, 2.3, 26.03], [3.33, 3.14, 26.24], [1.05, 1.8, 46.13], [5.41, 0.9, 46.38], [7.02, 7.05, 45.54], [5.41, 6.1, 45.4], [1.69, 7.38, 43.71], [1.96, 0.6, 43.6], [4.59, 7.35, 42.71], [4.93, 0.61, 42.71], [1.22, 1.9, 40.87], [5.43, 0.91, 40.86], [7.02, 7.05, 39.93], [5.4, 6.1, 39.87], [1.7, 7.39, 38.17], [1.97, 0.61, 38.11], [4.58, 7.35, 37.18], [4.92, 0.61, 37.17], [1.22, 1.9, 35.34], [5.43, 0.91, 35.33], [7.02, 7.05, 34.39], [5.4, 6.1, 34.34], [1.7, 7.39, 32.64], [1.97, 0.61, 32.58], [4.58, 7.35, 31.65], [4.92, 0.61, 31.64], [1.21, 1.88, 29.82], [5.42, 0.9, 29.8], [7.02, 7.04, 28.87], [5.41, 6.07, 28.76], [1.7, 7.38, 27.11], [1.96, 0.61, 26.89], [4.59, 7.36, 26.11], [4.82, 0.56, 26.23]], "largest_force_eV_per_A": 0.043}, "notes_on_the_results": {"warnings": ["CaSnF₆'s bare levels, and so the dipole, are those of its partly filled plane, and may be far from a real surface's. So may the line-up, where the crystals hardly bond.", "The joined cell has rearranged, moving an atom of F in CaSnF₆ by 2.0 Å, and another search could end elsewhere.", "The crystals have begun to react or mix, and the values include that. These atoms have lost at least half of their shortest bonds to their own crystal, and are bonded to the other: 1 F of CaSnF₆ (from Sn to Ga)."]}, "run_times": ["structure search with the learned potential PET-MAD and D3 (152 atoms): 376 s on 16 vCPUs (AMD EPYC).", "r²SCAN+rVV10 potentials and edges of a bulk crystal in our DFT code, 2 runs (8 atoms): 5 to 6 s each on 16 vCPUs (AMD EPYC).", "HSE06 band edges of a bulk crystal in our DFT code, 2 runs (8 atoms): 7 s each on 16 vCPUs (AMD EPYC).", "r²SCAN+rVV10 relaxation of a slab in our DFT code, 3 runs (56 to 152 atoms): 40 to 443 s each on 16 vCPUs (AMD EPYC, Intel Xeon).", "r²SCAN+rVV10 single point of a slab in our DFT code, 3 runs (56 to 152 atoms): 42 to 176 s each on 16 vCPUs (Intel Xeon)."]}